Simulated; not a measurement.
{"formula": "Fr4PdSi2O7", "space_group": "P-1", "property": "orbital make-up of the electronic states", "method": {"name": "r²SCAN, with Löwdin's projections of the states", "program": "our DFT code", "known_error": "In our tests on 61 crystals, our DFT code and VASP agreed within 0.05 eV on a centre and 1 point on a share nine times in ten, but another choice of orbitals often changes a share by 10 to 60% of itself, and typically moves a centre by 0.1 eV, or by 0.3 for an early metal's d and 0.7 for a metal's p."}, "notes": ["Our DFT code projects the states on free atoms' orbitals, made orthogonal by Löwdin's method, and our own script averages over energy, so counts and shares are approximate.", "A shell's centre is the mean energy of the middle 80% of its filled states, over all its element's atoms, and its marks are the means around their 10% and 90% points. Its count includes its share of the bonds, so a formally empty shell has one too.", "What a shell has below the lowest energy that is counted, as in the 2s bands of N, O and F, is left out, so its count can be short.", "Energies are from the valence-band top, and states are counted down to −12 eV. A shell may have gaps between its marks, so its centre is a mean and needn't be a level. Weight in a distant band can pull a mark far out, and the centre too.", "The shares of the highest filled and the lowest empty state are means over any states that are degenerate with them. Those within 0.3 eV can differ, since a flatter band nearby can outweigh that state.", "The rest of the states lies in shells that aren't named, such as most elements' outer s, or in no orbital, as between the atoms. Most metals' empty p shells aren't projected on, so their neighbours' counts and shares take in part of that weight.", "The values leave out spin–orbit coupling.", "The remaining notes are on the crystal's structure and ground state.", "Nearly all the compounds of Fr from which the hull is built are copies of like elements' compounds, so a missing competing phase is likelier than usual.", "In our tests on compounds of Rh, Ir, Pd, Pt or Au with oxygen or a halogen, the gap in r²SCAN was typically 30 to 50% narrower than HSE06's, which may itself be too wide."], "structure": {"cell": {"a": 6.625, "b": 7.71, "c": 7.723, "alpha": 115.12, "beta": 100.41, "gamma": 109.77}, "sites": [["Fr", "2i", 0.1637, 0.3956, 0.7781], ["Fr", "2i", 0.4424, 0.9618, 0.7278], ["Pd", "1a", 0, 0, 0], ["Si", "2i", 0.2942, 0.4182, 0.2835], ["O", "1h", 0.5, 0.5, 0.5], ["O", "2i", 0.0394, 0.2607, 0.2651], ["O", "2i", 0.3122, 0.6237, 0.271], ["O", "2i", 0.3236, 0.2403, 0.0864]], "relaxed_in": "r²SCAN", "starting_structure": "a guess, made by putting other elements into another crystal's structure, with its cell estimated from like compounds, by learned potentials and a fit to DFT's volumes"}, "values": {"filled_shells": {"Pd 4d": {"electrons_per_atom": 8.6, "centre_eV": -1.61, "lower_mark_eV": -4.8, "upper_mark_eV": -0.1}, "Si 3p": {"electrons_per_atom": 0.9, "centre_eV": -4.61, "lower_mark_eV": -7.8, "upper_mark_eV": -1.8}, "O 2p": {"electrons_per_atom": 5.2, "centre_eV": -2.88, "lower_mark_eV": -6.0, "upper_mark_eV": -0.9}}, "shares_within_0.3_eV_of_the_valence_band_top_percent": {"Pd 4d": 51, "O 2p": 46, "Si 3p": 1, "the rest": 2}, "shares_within_0.3_eV_of_the_conduction_band_bottom_percent": {"Pd 4d": 48, "O 2p": 40, "Si 3p": 2, "the rest": 9}, "shares_of_the_highest_filled_state_percent": {"Pd 4d": 50, "O 2p": 47, "Si 3p": 1, "the rest": 2}, "shares_of_the_lowest_empty_state_percent": {"Pd 4d": 49, "O 2p": 37, "Si 3p": 4, "the rest": 10}}, "ground_state": {"method": "r²SCAN", "program": "our DFT code", "energy_above_hull_meV_per_atom": 0, "magnetic_order": "none"}, "run_times": {"this_property": ["Our DFT code, r²SCAN single point with density of states (14 atoms, 80 k-points, 810-point k-mesh for the density of states): 1.8 min on 16 vCPUs (Intel Xeon)."]}}